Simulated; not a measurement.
{"formula": "RuRh5Al6", "space_group": "Immm", "property": "orbital make-up of the electronic states", "method": {"name": "r²SCAN, with Löwdin's projections of the states", "program": "our DFT code", "known_error": "In our tests on 61 crystals, our DFT code and VASP agreed within 0.05 eV on a centre and 1 point on a share nine times in ten, but another choice of orbitals often changes a share by 10 to 60% of itself, and typically moves a centre by 0.1 eV, or by 0.3 for an early metal's d and 0.7 for a metal's p."}, "notes": ["Our DFT code projects the states on free atoms' orbitals, made orthogonal by Löwdin's method, and our own script averages over energy, so counts and shares are approximate.", "A shell's centre is the mean energy of the middle 80% of its filled states, over all its element's atoms, and its marks are the means around their 10% and 90% points. Its count includes its share of the bonds, so a formally empty shell has one too.", "Energies are from the Fermi level, and states are counted down to −12 eV, or −17 for Al 3p. A shell may have gaps between its marks, so its centre is a mean and needn't be a level. Weight in a distant band can pull a mark far out, and the centre too.", "Densities of states are of both spins, and are converged to about 5%, except beside narrow peaks and in dips. Those at the Fermi level are averaged over about 0.1 eV, so beside a steep edge they take in its tail.", "The rest of the states lies in shells that aren't named, such as most elements' outer s, or in no orbital, as between the atoms. Most metals' empty p shells aren't projected on, so their neighbours' counts and shares take in part of that weight."], "values": {"filled_shells": {"Ru 4d": {"electrons_per_atom": 7.7, "centre_eV": -2.64, "lower_mark_eV": -5.5, "upper_mark_eV": -1.2}, "Rh 4d": {"electrons_per_atom": 8.5, "centre_eV": -3.32, "lower_mark_eV": -5.7, "upper_mark_eV": -1.6}, "Al 3p": {"electrons_per_atom": 2.0, "centre_eV": -4.54, "lower_mark_eV": -7.9, "upper_mark_eV": -1.6}}, "states_at_the_fermi_level_per_eV_per_atom": 0.15, "mean_states_per_eV_per_atom_in_ranges_from_the_fermi_level": {"−1.5 to 0 eV": 0.36, "−0.3 to 0 eV": 0.15, "0 to 0.3 eV": 0.14, "0 to 1.5 eV": 0.36}, "shares_at_the_fermi_level_percent": {"Rh 4d": 53, "Al 3p": 24, "Ru 4d": 12, "the rest": 10}, "states_at_the_fermi_level_per_eV_per_atom_of_its_element": {"Ru 4d": 0.22, "Rh 4d": 0.19, "Al 3p": 0.07}}, "structure": {"cell": {"a": 4.206, "b": 5.958, "c": 12.613}, "sites": [["Ru", "2a", 0, 0, 0], ["Rh", "2d", 0.5, 0, 0.5], ["Rh", "4i", 0, 0, 0.3333], ["Rh", "4j", 0.5, 0, 0.1692], ["Al", "4h", 0, 0.2536, 0.5], ["Al", "8l", 0, 0.2481, 0.1652]], "relaxed_in": "r²SCAN", "starting_structure": "a guess, made by putting other elements into another crystal's structure, and relaxing or resizing it with learned potentials"}, "ground_state": {"method": "r²SCAN", "program": "our DFT code", "energy_above_hull_meV_per_atom": 0, "magnetic_order": "none"}, "notes_on_the_results": {"notes": ["Within 1.5 eV of the Fermi level the density of states, per eV and atom and averaged over about 0.1 eV, is highest (0.99) at −1.40 eV. Within 1.5 eV of the Fermi level it is lowest (0.14) at +0.10 eV."]}, "run_times": {"this_property": ["Our DFT code, r²SCAN single point with density of states (12 atoms, 9×9×9 k-mesh, 17×17×17 k-mesh for the density of states): 45 s on 16 vCPUs (AMD EPYC)."]}}